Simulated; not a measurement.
{"subject": "Diffusion of O along the Σ5 (001) twist boundary of Cu (fcc)", "series": ["Solutes and the host's own atoms diffusing along the Σ5 (001) twist boundary of Cu (fcc), in which the moving element changes", "Diffusion of O along grain boundaries of Cu (fcc), in which the boundary changes", "Diffusion of O along the Σ5 (001) twist boundary of metals, in which the host changes"], "method": "Plane-wave PAW r²SCAN, at a cutoff of 540 eV, with no spin–orbit coupling, zero-point energy, tunnelling or entropy. The periodic cell has 150 sites and one defect, 8.0 Å from its images. Its size is fixed, as are the atoms at its second boundary, 14.6 Å away on one side and 12.8 Å on the other side. The perfect crystal's cell has 108 sites, and meshes that are about as dense. A learned potential proposed the defect's forms and the hops between them, some of several atoms at once, within about 4.5 Å of the boundary. An optimiser of ours then relaxed on r²SCAN's forces the forms that might be lowest, and the forms and saddles of the lowest routes, aiming at 0.03 eV/Å, on 6 k-points and with a Gaussian smearing of 0.25 eV. Those runs had no spin. Hops in which atoms pass from site to site in a ring round the cell were left out. Each relaxed hop was traced from end to end, in steps that move no atom by more than about 1 Å, so a short one may have no points but its ends and its top. No frequencies were calculated. Each energy is a single point on 33 k-points, with a search for lower electronic states, extrapolated from a smearing of 0.15 eV. There the program solves a few k-points and interpolates to the rest, and the search's trials take a coarser mesh. The other methods are such single points on r²SCAN's deciding structures, on 33 k-points, scaled to their own volume of Cu: PBEsol (510 eV, lengths × 0.9964) and RPBE (510 eV, lengths × 1.0269). Lengths, charges and moments are r²SCAN's. A route is a chain of hops that carries O on without end, at least partly along the named direction, and its migration barrier is its highest point over that defect's lowest form. Each activation energy counts from the lowest state in its own cell, so where the boundary binds the mover it can have a higher one than the crystal and still carry more. An activation energy adds the cost of forming that defect from the lowest state of O in the same cell, with the host's atoms taken from or given to the perfect crystal. O was made to travel only as an interstitial.", "known_errors": "In random cases without a gap, a second search, twice as hard and on another potential, changed the easiest direction's value by 0.03 eV on average (2% of the mean value), and by over 0.1 eV in 4 of 32, and the other direction's by 0.02 eV on average (1% of the mean value), and by over 0.1 eV in 3 of 32. In tests, mostly of metals' grain boundaries, a new search in a cell of about twice the area changed the easiest direction's value by 0.15 eV on average (8% of the mean value), and by over 0.1 eV in 7 of 12, and the other direction's by 0.13 eV on average (6% of the mean value), and by over 0.1 eV in 3 of 11. One ordered boundary or interface at 0 K isn't a real one, which is more disordered and has many routes.", "lab_check": "This sort missed its lab check, of activation energies in metals. Differences between guests in one metal were off by 0.41 eV, or 148% of their measured size. Differences between metals' self-diffusion were off by 0.50 eV, or 54% of their measured size. Most guests' measurements are of the triple product, which includes segregation, and were compared with the route's top over the guest in the perfect crystal. The median of three of our higher-energy boundaries stood for a polycrystal. Each was taken in its easiest direction, though a real polycrystal needs the harder ones too.", "clean_boundary": {"method": "r²SCAN", "crystal": "fcc", "sigma": 5, "disorientation_deg": 36.87, "energy_J_m2": 0.824, "excess_volume_A": 0.3, "work_of_separation_J_m2": 2.66, "roomiest_hole_radius_A": 1.87, "roomiest_hole_radius_in_the_bulk_A": 1.79, "repeat_in_coincidence_cells": 1, "found_by": "A search of 11,328 trials on interatomic potentials, ranked by the learned PET-MAD, varied the grains' slide, the boundary's number of atoms and its repeat, at the crystal's composition. r²SCAN relaxed the lowest candidates, and this is the lowest of those that ended soundly, or the simplest that ties with it. Another form lies within 3% of its energy."}, "in_the_perfect_crystal": [{"defect": "O on a site", "searched": {"PET-MAD": {"starts": 5, "forms": 1}, "r²SCAN": {"forms": 1}}, "forms": [{"form": "A", "O": {"neighbours_A": {"Cu": [2.0, 2.0, 2.0, 2.0]}, "next_atom_beyond_those_A": 2.66, "Voronoi_volume_A3": 10.8, "from_the_nearest_Cu_site_A": 0.98, "Bader_charge_e": -1.06}, "over_the_lowest_form_eV": {"r²SCAN": 0.0}}], "lowest_form_over_the_lowest_state_of_O_here_eV": {"r²SCAN": 0.28, "PBEsol": 0.25, "RPBE": 0.21}}, {"defect": "O as an interstitial", "searched": {"PET-MAD": {"starts": 23, "forms": 2, "paths": 8}, "r²SCAN": {"forms": 2, "paths": 1}}, "forms": [{"form": "A", "O": {"neighbours_A": {"Cu": [1.96, 1.96, 1.96, 1.97, 1.97, 1.97]}, "next_atom_beyond_those_A": 3.13, "Voronoi_volume_A3": 7.6, "Bader_charge_e": -1.17}, "over_the_lowest_form_eV": {"r²SCAN": 0.0}}, {"form": "B", "O": {"neighbours_A": {"Cu": [1.85, 1.85, 1.85, 1.85]}, "next_atom_beyond_those_A": 2.99, "Voronoi_volume_A3": 9.1, "Bader_charge_e": -1.09}, "over_the_lowest_form_eV": {"r²SCAN": 0.46}}], "lowest_form_over_the_lowest_state_of_O_here_eV": {"r²SCAN": 0.0, "PBEsol": 0.0, "RPBE": 0.0}, "main_hops": [{"hop": 1, "between_forms": ["A", "B"], "atoms_that_move_A": [["O", 1.54]], "O_at_the_top": {"neighbours_A": {"Cu": [1.84, 1.84, 1.85, 2.1]}, "next_atom_beyond_those_A": 2.49, "Voronoi_volume_A3": 8.6, "Bader_charge_e": -1.1}, "top_over_its_two_ends_eV": {"r²SCAN": [0.59, 0.14]}, "top_over_the_lowest_form_eV": {"r²SCAN": 0.59}}], "lowest_route_in_any_direction": {"hops_in_a_repeat": 2, "repeat_A": 2.53, "highest_hop": 1, "migration_barrier_eV": {"r²SCAN": 0.59, "PBEsol": 0.57, "RPBE": 0.47}}}], "at_the_boundary": [{"defect": "O on a site", "searched": {"PET-MAD": {"starts": 36, "forms": 24}, "r²SCAN": {"forms": 12}}, "forms": [{"form": "A", "O": {"height_A": 0.48, "neighbours_A": {"Cu": [1.95, 1.96, 1.98, 1.99]}, "next_atom_beyond_those_A": 2.59, "Voronoi_volume_A3": 10.9, "from_the_nearest_Cu_site_A": 0.93, "Bader_charge_e": -1.07}, "over_the_lowest_form_eV": {"r²SCAN": 0.0}}, {"form": "B", "O": {"height_A": 0.99, "neighbours_A": {"Cu": [2.01, 2.03, 2.04, 2.04, 2.05]}, "next_atom_beyond_those_A": 2.72, "Voronoi_volume_A3": 9.8, "from_the_nearest_Cu_site_A": 1.02, "Bader_charge_e": -1.1}, "host_atoms_well_off_their_sites": 1, "over_the_lowest_form_eV": {"r²SCAN": 0.08}}, {"form": "C", "O": {"height_A": 1.08, "neighbours_A": {"Cu": [1.98, 2.0, 2.01, 2.02]}, "next_atom_beyond_those_A": 2.56, "Voronoi_volume_A3": 10.7, "from_the_nearest_Cu_site_A": 0.98, "Bader_charge_e": -1.08}, "over_the_lowest_form_eV": {"r²SCAN": 0.11}}, {"form": "D", "O": {"height_A": 1.1, "neighbours_A": {"Cu": [1.98, 2.0, 2.01, 2.03]}, "next_atom_beyond_those_A": 2.57, "Voronoi_volume_A3": 10.7, "from_the_nearest_Cu_site_A": 0.96, "Bader_charge_e": -1.08}, "over_the_lowest_form_eV": {"r²SCAN": 0.12}}, {"form": "E", "O": {"height_A": 0.99, "neighbours_A": {"Cu": [2.0, 2.02, 2.04, 2.04, 2.05]}, "next_atom_beyond_those_A": 2.68, "Voronoi_volume_A3": 9.8, "from_the_nearest_Cu_site_A": 1.09, "Bader_charge_e": -1.1}, "host_atoms_well_off_their_sites": 1, "over_the_lowest_form_eV": {"r²SCAN": 0.12}}, {"form": "F", "O": {"height_A": 1.1, "neighbours_A": {"Cu": [1.99, 1.99, 2.01, 2.05]}, "next_atom_beyond_those_A": 2.49, "Voronoi_volume_A3": 10.7, "from_the_nearest_Cu_site_A": 0.96, "Bader_charge_e": -1.08}, "over_the_lowest_form_eV": {"r²SCAN": 0.13}}, {"form": "G", "O": {"height_A": 1.08, "neighbours_A": {"Cu": [1.98, 2.0, 2.01, 2.03]}, "next_atom_beyond_those_A": 2.55, "Voronoi_volume_A3": 10.7, "from_the_nearest_Cu_site_A": 0.98, "Bader_charge_e": -1.08}, "over_the_lowest_form_eV": {"r²SCAN": 0.13}}, {"form": "H", "O": {"height_A": 1.09, "neighbours_A": {"Cu": [1.97, 1.99, 2.01, 2.01]}, "next_atom_beyond_those_A": 2.59, "Voronoi_volume_A3": 10.8, "from_the_nearest_Cu_site_A": 0.99, "Bader_charge_e": -1.08}, "over_the_lowest_form_eV": {"r²SCAN": 0.14}}, {"form": "I", "O": {"height_A": 1.26, "neighbours_A": {"Cu": [1.95, 2.07, 2.08, 2.08, 2.35]}, "next_atom_beyond_those_A": 2.69, "Voronoi_volume_A3": 10.3, "from_the_nearest_Cu_site_A": 0.71, "Bader_charge_e": -1.08}, "over_the_lowest_form_eV": {"r²SCAN": 0.16}}, {"form": "J", "O": {"height_A": 1.27, "neighbours_A": {"Cu": [1.96, 2.06, 2.07, 2.08]}, "next_atom_beyond_those_A": 2.42, "Voronoi_volume_A3": 10.3, "from_the_nearest_Cu_site_A": 0.71, "Bader_charge_e": -1.08}, "over_the_lowest_form_eV": {"r²SCAN": 0.16}}], "lowest_form_over_the_lowest_state_of_O_here_eV": {"r²SCAN": 0.32, "PBEsol": 0.33, "RPBE": 0.22}}, {"defect": "O as an interstitial", "searched": {"PET-MAD": {"starts": 138, "forms": 103, "paths": 1042}, "r²SCAN": {"forms": 40, "paths": 13, "further_tops_looked_at": 60}}, "forms": [{"form": "A", "O": {"height_A": 2.09, "neighbours_A": {"Cu": [2.0, 2.01, 2.06, 2.07, 2.08, 2.11]}, "next_atom_beyond_those_A": 2.59, "Voronoi_volume_A3": 8.6, "Bader_charge_e": -1.13}, "host_atoms_well_off_their_sites": 8, "over_the_lowest_form_eV": {"r²SCAN": 0.0}}, {"form": "B", "O": {"height_A": 0.27, "neighbours_A": {"Cu": [1.99, 2.01, 2.03, 2.06, 2.07, 2.13]}, "next_atom_beyond_those_A": 2.64, "Voronoi_volume_A3": 8.7, "Bader_charge_e": -1.13}, "host_atoms_well_off_their_sites": 4, "over_the_lowest_form_eV": {"r²SCAN": 0.01}}, {"form": "C", "O": {"height_A": 0.28, "neighbours_A": {"Cu": [1.99, 2.0, 2.03, 2.06, 2.07, 2.13]}, "next_atom_beyond_those_A": 2.63, "Voronoi_volume_A3": 8.7, "Bader_charge_e": -1.13}, "host_atoms_well_off_their_sites": 4, "over_the_lowest_form_eV": {"r²SCAN": 0.01}}, {"form": "D", "O": {"height_A": 0.3, "neighbours_A": {"Cu": [2.0, 2.01, 2.07, 2.07, 2.08, 2.11]}, "next_atom_beyond_those_A": 2.59, "Voronoi_volume_A3": 8.6, "Bader_charge_e": -1.13}, "over_the_lowest_form_eV": {"r²SCAN": 0.01}}, {"form": "E", "O": {"height_A": 0.3, "neighbours_A": {"Cu": [2.0, 2.0, 2.06, 2.07, 2.08, 2.11]}, "next_atom_beyond_those_A": 2.59, "Voronoi_volume_A3": 8.6, "Bader_charge_e": -1.13}, "over_the_lowest_form_eV": {"r²SCAN": 0.02}}, {"form": "F", "O": {"height_A": 0.31, "neighbours_A": {"Cu": [2.0, 2.0, 2.06, 2.07, 2.08, 2.11]}, "next_atom_beyond_those_A": 2.59, "Voronoi_volume_A3": 8.6, "Bader_charge_e": -1.13}, "over_the_lowest_form_eV": {"r²SCAN": 0.02}}, {"form": "G", "O": {"height_A": 0.3, "neighbours_A": {"Cu": [2.0, 2.01, 2.07, 2.07, 2.08, 2.11]}, "next_atom_beyond_those_A": 2.59, "Voronoi_volume_A3": 8.6, "Bader_charge_e": -1.13}, "over_the_lowest_form_eV": {"r²SCAN": 0.02}}, {"form": "H", "O": {"height_A": 0.31, "neighbours_A": {"Cu": [1.99, 2.01, 2.06, 2.07, 2.08, 2.11]}, "next_atom_beyond_those_A": 2.6, "Voronoi_volume_A3": 8.6, "Bader_charge_e": -1.13}, "over_the_lowest_form_eV": {"r²SCAN": 0.03}}, {"form": "I", "O": {"height_A": 0.31, "neighbours_A": {"Cu": [2.0, 2.01, 2.06, 2.07, 2.08, 2.12]}, "next_atom_beyond_those_A": 2.6, "Voronoi_volume_A3": 8.6, "Bader_charge_e": -1.13}, "over_the_lowest_form_eV": {"r²SCAN": 0.03}}, {"form": "J", "O": {"height_A": 1.45, "neighbours_A": {"Cu": [1.97, 1.99, 2.01, 2.04, 2.05]}, "next_atom_beyond_those_A": 2.56, "Voronoi_volume_A3": 9.1, "Bader_charge_e": -1.1}, "host_atoms_well_off_their_sites": 4, "over_the_lowest_form_eV": {"r²SCAN": 0.07}}, {"form": "K", "O": {"height_A": 1.45, "neighbours_A": {"Cu": [1.97, 1.99, 2.01, 2.04, 2.05]}, "next_atom_beyond_those_A": 2.56, "Voronoi_volume_A3": 9.1, "Bader_charge_e": -1.1}, "host_atoms_well_off_their_sites": 4, "over_the_lowest_form_eV": {"r²SCAN": 0.08}}, {"form": "L", "O": {"height_A": 1.46, "neighbours_A": {"Cu": [1.98, 1.99, 2.01, 2.05, 2.05]}, "next_atom_beyond_those_A": 2.54, "Voronoi_volume_A3": 9.1, "Bader_charge_e": -1.1}, "host_atoms_well_off_their_sites": 4, "over_the_lowest_form_eV": {"r²SCAN": 0.08}}, {"form": "M", "O": {"height_A": 1.45, "neighbours_A": {"Cu": [1.98, 1.99, 2.0, 2.05, 2.05]}, "next_atom_beyond_those_A": 2.54, "Voronoi_volume_A3": 9.1, "Bader_charge_e": -1.1}, "host_atoms_well_off_their_sites": 4, "over_the_lowest_form_eV": {"r²SCAN": 0.09}}, {"form": "N", "O": {"height_A": 0.33, "neighbours_A": {"Cu": [1.97, 1.99, 2.01, 2.04, 2.05]}, "next_atom_beyond_those_A": 2.57, "Voronoi_volume_A3": 9.1, "Bader_charge_e": -1.1}, "host_atoms_well_off_their_sites": 4, "over_the_lowest_form_eV": {"r²SCAN": 0.09}}, {"form": "O", "O": {"height_A": 0.89, "neighbours_A": {"Cu": [2.02, 2.04, 2.05, 2.06, 2.07, 2.39, 2.45]}, "next_atom_beyond_those_A": 2.93, "Voronoi_volume_A3": 9.1, "Bader_charge_e": -1.11}, "host_atoms_well_off_their_sites": 4, "over_the_lowest_form_eV": {"r²SCAN": 0.12}}], "lowest_form_over_the_lowest_state_of_O_here_eV": {"r²SCAN": 0.0, "PBEsol": 0.0, "RPBE": 0.0}, "main_hops": [{"hop": 1, "between_forms": ["J", "E"], "atoms_that_move_A": [["O", 1.71], ["Cu", 1.12], ["Cu", 1.08], ["Cu", 1.05], ["Cu", 0.95]], "O_at_the_top": {"height_A": 0.93, "neighbours_A": {"Cu": [1.99, 1.99, 2.07, 2.09, 2.12]}, "next_atom_beyond_those_A": 2.63, "Voronoi_volume_A3": 9.7, "Bader_charge_e": -1.1}, "top_over_its_two_ends_eV": {"r²SCAN": [0.16, 0.21]}, "top_over_the_lowest_form_eV": {"r²SCAN": 0.22}}, {"hop": 2, "between_forms": ["J", "G"], "atoms_that_move_A": [["O", 1.75], ["Cu", 1.18], ["Cu", 1.17], ["Cu", 1.08], ["Cu", 0.97]], "O_at_the_top": {"height_A": 0.85, "neighbours_A": {"Cu": [2.0, 2.03, 2.05, 2.07, 2.12, 2.12]}, "next_atom_beyond_those_A": 2.83, "Voronoi_volume_A3": 9.3, "Bader_charge_e": -1.12}, "top_over_its_two_ends_eV": {"r²SCAN": [0.16, 0.2]}, "top_over_the_lowest_form_eV": {"r²SCAN": 0.23}}, {"hop": 3, "between_forms": ["K", "D"], "atoms_that_move_A": [["O", 1.72], ["Cu", 1.12], ["Cu", 1.09], ["Cu", 1.05], ["Cu", 0.97]], "O_at_the_top": {"height_A": 0.81, "neighbours_A": {"Cu": [1.99, 2.0, 2.05, 2.08, 2.14]}, "next_atom_beyond_those_A": 2.58, "Voronoi_volume_A3": 9.6, "Bader_charge_e": -1.1}, "top_over_its_two_ends_eV": {"r²SCAN": [0.15, 0.22]}, "top_over_the_lowest_form_eV": {"r²SCAN": 0.23}}, {"hop": 4, "between_forms": ["M", "I"], "atoms_that_move_A": [["O", 1.71], ["Cu", 1.1], ["Cu", 1.06], ["Cu", 1.05], ["Cu", 0.98]], "O_at_the_top": {"height_A": 0.98, "neighbours_A": {"Cu": [1.98, 1.99, 2.08, 2.09, 2.13]}, "next_atom_beyond_those_A": 2.56, "Voronoi_volume_A3": 9.7, "Bader_charge_e": -1.1}, "top_over_its_two_ends_eV": {"r²SCAN": [0.14, 0.2]}, "top_over_the_lowest_form_eV": {"r²SCAN": 0.23}}, {"hop": 5, "between_forms": ["L", "F"], "atoms_that_move_A": [["O", 1.72], ["Cu", 1.11], ["Cu", 1.08], ["Cu", 1.04], ["Cu", 0.98]], "O_at_the_top": {"height_A": 0.96, "neighbours_A": {"Cu": [1.98, 1.98, 2.08, 2.08, 2.13]}, "next_atom_beyond_those_A": 2.6, "Voronoi_volume_A3": 9.6, "Bader_charge_e": -1.1}, "top_over_its_two_ends_eV": {"r²SCAN": [0.15, 0.21]}, "top_over_the_lowest_form_eV": {"r²SCAN": 0.23}}, {"hop": 6, "between_forms": ["K", "E"], "atoms_that_move_A": [["O", 1.76], ["Cu", 1.19], ["Cu", 1.18], ["Cu", 1.07], ["Cu", 0.96]], "O_at_the_top": {"height_A": 0.85, "neighbours_A": {"Cu": [2.01, 2.04, 2.05, 2.07, 2.11, 2.12]}, "next_atom_beyond_those_A": 2.84, "Voronoi_volume_A3": 9.2, "Bader_charge_e": -1.12}, "top_over_its_two_ends_eV": {"r²SCAN": [0.16, 0.22]}, "top_over_the_lowest_form_eV": {"r²SCAN": 0.24}}, {"hop": 7, "between_forms": ["N", "H"], "atoms_that_move_A": [["Cu", 1.21], ["Cu", 1.2], ["Cu", 1.1], ["Cu", 1.09]], "Cu_at_the_top": {"height_A": 0.73, "neighbours_A": {"O": [2.0], "Cu": [2.33, 2.42, 2.45, 2.47, 2.49, 2.61, 2.66, 2.68, 2.68]}, "next_atom_beyond_those_A": 2.82, "Voronoi_volume_A3": 11.4, "Bader_charge_e": 0.17}, "top_over_its_two_ends_eV": {"r²SCAN": [0.15, 0.22]}, "top_over_the_lowest_form_eV": {"r²SCAN": 0.24}}, {"hop": 8, "between_forms": ["O", "I"], "atoms_that_move_A": [["Cu", 1.2], ["Cu", 1.16], ["Cu", 1.07], ["Cu", 1.06], ["O", 0.87]], "O_at_the_top": {"height_A": 0.86, "neighbours_A": {"Cu": [2.01, 2.03, 2.05, 2.08, 2.1, 2.11]}, "next_atom_beyond_those_A": 2.83, "Voronoi_volume_A3": 9.2, "Bader_charge_e": -1.12}, "top_over_its_two_ends_eV": {"r²SCAN": [0.13, 0.22]}, "top_over_the_lowest_form_eV": {"r²SCAN": 0.25}}], "lowest_route_along_[310]": {"hops_in_a_repeat": 7, "repeat_A": {"[310]": 5.65, "[-130]": 0.0}, "highest_hop": 8, "migration_barrier_eV": {"r²SCAN": 0.25, "PBEsol": 0.26, "RPBE": 0.22}}, "lowest_route_along_[-130]": {"hops_in_a_repeat": 7, "repeat_A": {"[310]": 0.0, "[-130]": 5.65}, "highest_hop": 7, "migration_barrier_eV": {"r²SCAN": 0.24, "PBEsol": 0.25, "RPBE": 0.21}}}], "result": {"in the perfect crystal": {"carried_in_r²SCAN_by": "O as an interstitial", "activation_energy_eV": {"r²SCAN": 0.59, "PBEsol": 0.57, "RPBE": 0.47}}, "along [310]": {"carried_in_r²SCAN_by": "O as an interstitial", "activation_energy_eV": {"r²SCAN": 0.25, "PBEsol": 0.26, "RPBE": 0.22}}, "along [-130]": {"carried_in_r²SCAN_by": "O as an interstitial", "activation_energy_eV": {"r²SCAN": 0.24, "PBEsol": 0.25, "RPBE": 0.21}}, "segregation_energy_eV_negative_if_bound": {"r²SCAN": -0.85, "PBEsol": -0.89, "RPBE": -0.72}, "easiest_top_over_the_lowest_state_in_the_perfect_crystal_eV": {"r²SCAN": -0.61, "PBEsol": -0.64, "RPBE": -0.51}, "easiest_direction_less_the_perfect_crystal_eV": {"r²SCAN": -0.35, "PBEsol": -0.33, "RPBE": -0.25}, "agreement": "The methods agree on the sign. In r²SCAN, PBEsol and RPBE the activation energy is lower along the boundary. They span 0.10 eV, or 29% of the largest.", "with_the_segregation_energy_counted": {"about": "That difference plus the segregation energy is the change in the activation energy of the flux of O, while it's dilute and in equilibrium with the perfect crystal. A strongly bound one soon fills its sites, and then gains less.", "easiest_direction_less_the_perfect_crystal_eV": {"r²SCAN": -1.2, "PBEsol": -1.21, "RPBE": -0.97}, "agreement": "The methods agree on the sign. In r²SCAN, PBEsol and RPBE that flux has a lower activation energy along the boundary. They span 0.24 eV, or 20% of the largest."}, "log10_rates": {"about": "The common logarithm of (kT/h) exp(−E/kT), per second, with that activation energy as E. The prefactor is assumed, and entropies and correlation are left out, so it may be off by a few powers of ten.", "at_100_C": {"easiest direction": {"r²SCAN": 9.6, "PBEsol": 9.5, "RPBE": 10.1, "spread": 0.6}, "perfect crystal": {"r²SCAN": 4.9, "PBEsol": 5.2, "RPBE": 6.5, "spread": 1.6}}, "at_400_C": {"easiest direction": {"r²SCAN": 11.4, "PBEsol": 11.3, "RPBE": 11.6, "spread": 0.3}, "perfect crystal": {"r²SCAN": 8.7, "PBEsol": 8.9, "RPBE": 9.6, "spread": 0.9}}}}, "structures": {"of": "O as an interstitial, at the boundary, relaxed in r²SCAN", "cell_A": [[5.6536, 5.6536, 0.0], [-5.6536, 5.6536, 0.0], [-2.8221, -0.5261, 27.4167]], "boundary_at_z_A": 13.71, "symbols": "Cu Cu Cu Cu Cu Cu Cu Cu Cu Cu Cu Cu Cu Cu Cu Cu Cu Cu Cu Cu Cu Cu Cu Cu Cu Cu Cu Cu Cu Cu Cu Cu Cu Cu Cu Cu Cu Cu Cu Cu Cu Cu Cu Cu Cu Cu Cu Cu Cu Cu Cu Cu Cu Cu Cu Cu Cu Cu Cu Cu Cu Cu Cu Cu Cu Cu Cu Cu Cu Cu Cu Cu Cu Cu Cu Cu Cu Cu Cu Cu Cu Cu Cu Cu Cu Cu Cu Cu Cu Cu Cu Cu Cu Cu Cu Cu Cu Cu Cu Cu Cu Cu Cu Cu Cu Cu Cu Cu Cu Cu Cu Cu Cu Cu Cu Cu Cu Cu Cu Cu Cu Cu Cu Cu Cu Cu Cu Cu Cu Cu Cu Cu Cu Cu Cu Cu Cu Cu Cu Cu Cu Cu Cu Cu Cu Cu Cu Cu Cu Cu O", "lowest_form_A": [[1.96, 0.35, 0.18], [5.44, 4.82, 0.18], [0.78, 2.52, 0.18], [4.26, 1.34, 0.19], [-1.39, 2.63, 25.44], [-0.22, 4.8, 25.44], [0.78, 1.45, 25.44], [1.96, 3.62, 25.45], [-2.54, 0.31, 25.66], [0.28, 3.14, 27.38], [1.96, 6.0, 0.18], [5.44, 10.48, 0.18], [0.78, 8.18, 0.18], [4.26, 7.0, 0.19], [-1.39, 8.29, 25.44], [-0.22, 10.46, 25.44], [0.78, 7.11, 25.44], [1.96, 9.28, 25.45], [-2.54, 5.96, 25.66], [0.28, 8.8, 27.38], [1.43, 4.22, 1.91], [2.55, 2.0, 1.92], [3.66, 5.34, 1.91], [4.78, 3.11, 1.92], [0.28, 0.84, 1.98], [-0.29, 4.78, 3.71], [4.22, 1.4, 3.71], [0.84, 2.54, 3.71], [1.98, 0.27, 3.71], [3.1, 3.66, 3.72], [0.27, 0.83, 5.49], [2.53, 1.96, 5.5], [4.79, 3.09, 5.5], [1.4, 4.22, 5.5], [3.66, 5.36, 5.5], [4.22, 1.4, 7.28], [1.96, 0.25, 7.28], [0.82, 2.51, 7.28], [3.1, 3.66, 7.29], [-0.3, 4.78, 7.28], [2.52, 1.96, 9.04], [3.68, 5.34, 9.09], [1.38, 4.22, 9.04], [-0.85, 3.09, 9.09], [0.27, 0.78, 9.1], [-0.5, 4.86, 10.96], [3.11, 3.63, 10.83], [0.85, 2.3, 10.88], [2.09, 0.21, 10.86], [4.18, 1.47, 10.83], [1.46, 5.46, 13.15], [0.21, 3.16, 13.07], [-0.78, 0.89, 13.02], [3.78, 4.33, 13.06], [2.61, 1.93, 12.84], [-0.28, 4.86, 14.83], [0.88, 1.47, 14.78], [2.02, 3.69, 14.79], [3.11, 0.35, 14.78], [-1.43, 2.6, 14.76], [1.43, -0.23, 16.58], [0.3, 3.15, 16.57], [-0.83, 0.91, 16.58], [3.69, 4.28, 16.58], [2.56, 2.02, 16.58], [3.12, 0.32, 18.36], [0.86, 1.46, 18.36], [1.99, 3.72, 18.36], [-1.4, 2.59, 18.36], [-0.27, 4.85, 18.35], [2.55, 2.02, 20.14], [-1.96, 4.28, 20.14], [1.42, -0.25, 20.14], [-0.84, 0.89, 20.14], [0.29, 3.15, 20.15], [3.12, 0.31, 21.91], [1.99, 3.71, 21.92], [0.86, 1.44, 21.92], [-1.42, 2.58, 21.92], [-0.28, 4.84, 21.92], [0.29, 3.14, 23.65], [-0.87, 0.86, 23.71], [-1.99, 4.29, 23.72], [1.44, -0.25, 23.72], [2.56, 1.98, 23.72], [1.43, 9.88, 1.91], [2.55, 7.65, 1.92], [3.66, 10.99, 1.91], [4.78, 8.77, 1.92], [0.28, 6.49, 1.98], [-0.29, 10.44, 3.71], [4.22, 7.05, 3.71], [0.84, 8.19, 3.71], [1.98, 5.92, 3.71], [3.1, 9.32, 3.72], [0.27, 6.48, 5.49], [2.53, 7.61, 5.51], [4.79, 8.74, 5.5], [1.4, 9.88, 5.5], [3.66, 11.0, 5.5], [4.23, 7.04, 7.29], [1.96, 5.91, 7.28], [0.82, 8.18, 7.28], [3.09, 9.3, 7.29], [-0.3, 10.44, 7.28], [2.51, 7.6, 9.03], [3.66, 10.98, 9.06], [1.37, 9.87, 9.09], [-0.86, 8.78, 9.1], [0.24, 6.47, 9.07], [-0.27, 10.46, 11.08], [3.01, 9.24, 10.84], [0.82, 8.12, 10.85], [2.01, 5.99, 10.82], [4.18, 7.08, 10.83], [1.36, 11.02, 13.04], [0.27, 8.83, 13.04], [-0.76, 6.54, 13.02], [3.66, 10.03, 13.0], [2.57, 7.7, 12.81], [-0.26, 10.51, 14.85], [0.89, 7.14, 14.8], [2.0, 9.37, 14.78], [3.15, 6.01, 14.8], [-1.41, 8.23, 14.78], [1.44, 5.42, 16.57], [0.3, 8.8, 16.58], [-0.83, 6.56, 16.58], [3.68, 9.94, 16.58], [2.57, 7.69, 16.59], [3.12, 5.98, 18.35], [0.86, 7.11, 18.35], [1.99, 9.37, 18.36], [-1.4, 8.24, 18.36], [-0.27, 10.5, 18.35], [2.55, 7.67, 20.14], [-1.97, 9.93, 20.14], [1.42, 5.4, 20.14], [-0.84, 6.54, 20.14], [0.29, 8.8, 20.15], [3.12, 5.97, 21.91], [1.99, 9.36, 21.92], [0.86, 7.09, 21.92], [-1.41, 8.23, 21.92], [-0.28, 10.5, 21.92], [0.29, 8.79, 23.65], [-0.87, 6.52, 23.71], [-1.99, 9.94, 23.72], [1.44, 5.41, 23.72], [2.56, 7.63, 23.72], [1.27, 4.18, 11.62]], "top_of_the_easiest_route_A": [[1.96, 0.35, 0.18], [5.44, 4.82, 0.18], [0.78, 2.52, 0.18], [4.26, 1.34, 0.19], [-1.39, 2.63, 25.44], [-0.22, 4.8, 25.44], [0.78, 1.45, 25.44], [1.96, 3.62, 25.45], [-2.54, 0.31, 25.66], [0.28, 3.14, 27.38], [1.96, 6.0, 0.18], [5.44, 10.48, 0.18], [0.78, 8.18, 0.18], [4.26, 7.0, 0.19], [-1.39, 8.29, 25.44], [-0.22, 10.46, 25.44], [0.78, 7.11, 25.44], [1.96, 9.28, 25.45], [-2.54, 5.96, 25.66], [0.28, 8.8, 27.38], [1.44, 4.23, 1.92], [2.55, 2.0, 1.92], [3.66, 5.34, 1.92], [4.78, 3.12, 1.92], [0.28, 0.84, 1.98], [-0.28, 4.79, 3.72], [4.24, 1.41, 3.72], [0.85, 2.55, 3.72], [1.99, 0.28, 3.72], [3.11, 3.67, 3.72], [0.28, 0.84, 5.49], [2.55, 1.97, 5.5], [4.81, 3.1, 5.5], [1.42, 4.24, 5.5], [3.68, 5.36, 5.5], [4.25, 1.4, 7.28], [1.98, 0.28, 7.28], [0.85, 2.54, 7.28], [3.12, 3.67, 7.29], [-0.28, 4.8, 7.29], [2.55, 1.97, 9.07], [3.68, 5.36, 9.07], [1.43, 4.23, 9.08], [-0.84, 3.1, 9.07], [0.29, 0.85, 9.07], [-0.28, 4.8, 10.83], [3.12, 3.64, 10.9], [0.88, 2.54, 10.88], [1.98, 0.3, 10.87], [4.22, 1.39, 10.89], [1.38, 4.26, 12.6], [-0.8, 3.15, 12.64], [0.26, 0.86, 12.64], [3.74, 5.36, 12.64], [2.54, 1.95, 12.83], [-0.34, 4.79, 14.59], [0.9, 1.42, 14.84], [1.86, 3.6, 14.85], [3.13, 0.44, 14.82], [-1.44, 2.12, 14.67], [1.46, -0.3, 16.55], [0.21, 3.1, 16.55], [-0.81, 0.82, 16.61], [3.63, 4.32, 16.61], [2.52, 2.0, 16.66], [3.13, 0.3, 18.35], [0.84, 1.42, 18.37], [1.95, 3.7, 18.37], [-1.44, 2.55, 18.34], [-0.3, 4.83, 18.37], [2.54, 2.0, 20.13], [-1.98, 4.26, 20.14], [1.42, -0.26, 20.14], [-0.86, 0.88, 20.14], [0.27, 3.13, 20.15], [3.11, 0.3, 21.91], [1.98, 3.7, 21.92], [0.85, 1.43, 21.92], [-1.43, 2.57, 21.93], [-0.29, 4.84, 21.92], [0.28, 3.13, 23.65], [-0.88, 0.86, 23.71], [-1.99, 4.29, 23.72], [1.44, -0.25, 23.72], [2.55, 1.98, 23.71], [1.44, 9.88, 1.92], [2.55, 7.65, 1.92], [3.67, 11.0, 1.92], [4.78, 8.77, 1.92], [0.28, 6.5, 1.98], [-0.28, 10.45, 3.71], [4.24, 7.06, 3.72], [0.85, 8.2, 3.72], [1.99, 5.93, 3.72], [3.11, 9.32, 3.73], [0.29, 6.5, 5.49], [2.55, 7.63, 5.5], [4.81, 8.76, 5.51], [1.42, 9.89, 5.51], [3.68, 11.02, 5.5], [4.25, 7.06, 7.28], [1.98, 5.93, 7.29], [0.85, 8.19, 7.29], [3.11, 9.32, 7.29], [-0.28, 10.45, 7.3], [2.56, 7.62, 9.07], [3.67, 11.02, 9.07], [1.41, 9.89, 9.07], [-0.85, 8.74, 9.08], [0.29, 6.49, 9.08], [-0.3, 10.46, 10.83], [3.11, 9.32, 10.84], [0.87, 8.16, 10.85], [2.01, 5.93, 10.88], [4.24, 7.08, 10.87], [1.37, 9.93, 12.56], [-0.77, 8.7, 12.59], [0.26, 6.42, 12.66], [3.66, 10.95, 12.64], [2.57, 7.7, 12.69], [0.03, 10.4, 14.59], [0.75, 7.86, 14.49], [2.5, 9.47, 14.6], [2.19, 6.03, 14.44], [-1.56, 8.26, 14.83], [1.31, 5.36, 16.59], [0.26, 8.85, 16.61], [-0.8, 6.58, 16.5], [3.74, 9.94, 16.57], [2.5, 7.64, 16.47], [3.08, 5.98, 18.34], [0.84, 7.1, 18.34], [1.99, 9.34, 18.35], [-1.42, 8.24, 18.36], [-0.28, 10.49, 18.38], [2.53, 7.65, 20.14], [-1.99, 9.92, 20.14], [1.4, 5.4, 20.14], [-0.85, 6.53, 20.14], [0.28, 8.79, 20.15], [3.1, 5.96, 21.91], [1.98, 9.35, 21.93], [0.84, 7.08, 21.93], [-1.43, 8.22, 21.92], [-0.29, 10.49, 21.92], [0.28, 8.79, 23.65], [-0.88, 6.51, 23.71], [-1.99, 9.94, 23.71], [1.44, 5.4, 23.72], [2.55, 7.63, 23.72], [-2.01, 10.31, 14.55]]}, "run_times": ["search for forms and paths on the learned potential PET-MAD, 23 runs (108 to 151 atoms): 1 to 353 s each on 8 vCPUs (AMD EPYC, AMD EPYC 9755, Intel Xeon).", "search for forms and paths on the learned potential PET-MAD, 2 runs (150 to 151 atoms): 15 to 5,796 s each on 16 vCPUs (Intel Xeon, Intel Xeon 6975P-C).", "force constants on the learned potential PET-MAD, from which DFT's optimiser starts, 44 runs (150 to 151 atoms): 46 to 181 s each on 8 vCPUs (AMD EPYC, AMD EPYC 9755, Intel Xeon).", "r²SCAN relaxations of forms, paths and saddles in the DFT code, 6 runs (150 to 151 atoms): 337 to 1,163 s each on 16 vCPUs (AMD EPYC, Intel Xeon).", "r²SCAN relaxations of forms, paths and saddles in the DFT code, 50 runs (150 to 151 atoms): 11 to 92 s each on one H100.", "r²SCAN single point, with a search for lower electronic states, in the DFT code, 37 runs (108 to 151 atoms): 37 to 75 s each on one H100.", "PBEsol stresses of the perfect crystal, for its lattice, in the DFT code (1 atoms): 4 s on 16 vCPUs (AMD EPYC).", "PBEsol single point, with a search for lower electronic states, in the DFT code, 19 runs (108 to 151 atoms): 23 to 52 s each on one H100.", "RPBE stresses of the perfect crystal, for its lattice, in the DFT code (1 atoms): 5 s on 16 vCPUs (AMD EPYC).", "RPBE single point, with a search for lower electronic states, in the DFT code, 19 runs (108 to 151 atoms): 26 to 42 s each on one H100.", "r²SCAN single point, with a search for lower electronic states, in the DFT code, 2 runs (108 to 150 atoms): 441 to 1,814 s each on 16 vCPUs (AMD EPYC, AMD EPYC 9755).", "PBEsol single point, with a search for lower electronic states, in the DFT code, 2 runs (108 to 150 atoms): 281 to 699 s each on 16 vCPUs (AMD EPYC).", "RPBE single point, with a search for lower electronic states, in the DFT code, 2 runs (108 to 150 atoms): 298 to 679 s each on 16 vCPUs (AMD EPYC).", "r²SCAN relaxations of forms, paths and saddles in the DFT code, 4 runs (108 to 109 atoms): 211 to 590 s each on 8 vCPUs (AMD EPYC, Intel Xeon)."]}